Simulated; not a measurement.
{"formula": "CaAuZn5", "space_group": "Pnma", "property": "Bader charges", "method": {"name": "r²SCAN, with Bader's analysis of the density", "program": "our DFT code", "known_error": "In our tests on over 100 crystals, our DFT code's and VASP's mean charges of an element differed by 0.01 e in the median, and by about 0.3 e at most, in perchlorates, where our DFT code's match a calculation with all the electrons."}, "notes": ["Sites are numbered by element in the order of the structure's list, and are given only where an element's atoms differ by 0.05 e or more.", "A Bader charge is not an oxidation state: in a salt it's usually smaller, and in an alloy it also counts how the atoms share the space.", "Our own script averages the atoms' charges, and gives any maximum of the density on a bond between two like atoms of a non-metal or metalloid to those atoms.", "Electrons between the atoms, as in an electride, count as an atom's unless the density has a maximum there.", "The values leave out spin–orbit coupling."], "values": {"mean_charges_e": {"Ca": 1.37, "Au": -1.04, "Zn": -0.07}, "charges_of_unlike_sites_e": {"Zn1": -0.22, "Zn2": -0.07, "Zn3": 0.0, "Zn4": -0.02}, "mean_basin_volumes_Å3": {"Ca": 13.3, "Au": 24.9, "Zn": 15.3}}, "structure": {"cell": {"a": 8.337, "b": 5.134, "c": 10.724}, "sites": [["Ca", "4c", 0.2374, 0.25, 0.0635], ["Au", "4c", 0.3619, 0.25, 0.3639], ["Zn", "4c", 0.0902, 0.25, 0.5167], ["Zn", "4c", 0.1913, 0.25, 0.7518], ["Zn", "4c", 0.4447, 0.25, 0.5993], ["Zn", "8d", 0.06, 0.0082, 0.3114]], "relaxed_in": "r²SCAN", "starting_structure": "a guess, made by putting other elements into another crystal's structure, and relaxing or resizing it with learned potentials"}, "ground_state": {"method": "r²SCAN", "program": "our DFT code", "energy_above_hull_meV_per_atom": 11, "magnetic_order": "none"}, "run_times": {"this_property": ["Our DFT code, r²SCAN single point with Bader charges (28 atoms, 200 k-points): 30 s on 16 vCPUs (AMD EPYC)."]}}